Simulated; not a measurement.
{"formula": "Na2Ba4Mo2O11", "space_group": "Amm2", "property": "orbital make-up of the electronic states", "method": {"name": "r²SCAN, with Löwdin's projections of the states", "program": "our DFT code", "known_error": "In our tests on 61 crystals, our DFT code and VASP agreed within 0.05 eV on a centre and 1 point on a share nine times in ten, but another choice of orbitals often changes a share by 10 to 60% of itself, and typically moves a centre by 0.1 eV, or by 0.3 for an early metal's d and 0.7 for a metal's p."}, "notes": ["Our DFT code projects the states on free atoms' orbitals, made orthogonal by Löwdin's method, and our own script averages over energy, so counts and shares are approximate.", "A shell's centre is the mean energy of the middle 80% of its filled states, over all its element's atoms, and its marks are the means around their 10% and 90% points. Its count includes its share of the bonds, so a formally empty shell has one too.", "What a shell has below the lowest energy that is counted, as in the 2s bands of N, O and F, is left out, so its count can be short.", "Energies are from the valence-band top, and states are counted down to −12 eV, or −17 for Ba 5p. A shell may have gaps between its marks, so its centre is a mean and needn't be a level. Weight in a distant band can pull a mark far out, and the centre too.", "The shares of the highest filled and the lowest empty state are means over any states that are degenerate with them. Those within 0.3 eV can differ, since a flatter band nearby can outweigh that state.", "The rest of the states lies in shells that aren't named, such as most elements' outer s, or in no orbital, as between the atoms. Most metals' empty p shells aren't projected on, so their neighbours' counts and shares take in part of that weight.", "The empty d shell of Ba is projected on for the shares, and not for the counts.", "The d shell of Ba is wide enough to take in part of the neighbours' states, so its weight in the filled states can be too high.", "These states are calculated without spin–orbit coupling, which would split Ba 5p.", "The remaining notes are on the crystal's structure and ground state.", "In a wide-gap oxide of Ti, V, Nb, Ta, Mo or W, the gap in r²SCAN is typically 0 to 15% below the measured edge of absorption, by our tests."], "values": {"filled_shells": {"Ba 5p": {"electrons_per_atom": 5.9, "centre_eV": -10.59, "lower_mark_eV": -10.9, "upper_mark_eV": -9.7}, "Mo 4d": {"electrons_per_atom": 3.4, "centre_eV": -3.87, "lower_mark_eV": -4.4, "upper_mark_eV": -3.3}, "O 2p": {"electrons_per_atom": 5.1, "centre_eV": -1.76, "lower_mark_eV": -4.0, "upper_mark_eV": -0.3}}, "shares_within_0.3_eV_of_the_valence_band_top_percent": {"O 2p": 95, "Ba 5d": 3, "the rest": 2}, "shares_within_0.3_eV_of_the_conduction_band_bottom_percent": {"Mo 4d": 59, "O 2p": 26, "Ba 5d": 9, "the rest": 6}, "shares_of_the_highest_filled_state_percent": {"O 2p": 96, "Ba 5d": 2, "the rest": 1}, "shares_of_the_lowest_empty_state_percent": {"Mo 4d": 61, "O 2p": 20, "Ba 5d": 13, "the rest": 5}}, "structure": {"cell": {"a": 8.526, "b": 8.273, "c": 8.37}, "sites": [["Na", "2a", 0, 0, 0], ["Na", "2b", 0.5, 0, 0.4697], ["Ba", "8f", 0.2226, 0.2462, 0.2555], ["Mo", "2a", 0, 0, 0.5063], ["Mo", "2b", 0.5, 0, 0.9904], ["O", "2a", 0, 0, 0.273], ["O", "2a", 0, 0, 0.7309], ["O", "2b", 0.5, 0, 0.2043], ["O", "4c", 0.2294, 0, 0.5075], ["O", "4c", 0.2777, 0, 0.9747], ["O", "4d", 0, 0.23, 0.498], ["O", "4e", 0.5, 0.2004, 0.8932]], "relaxed_in": "r²SCAN", "starting_structure": "a guess, made by putting other elements into another crystal's structure, and relaxing or resizing it with learned potentials"}, "ground_state": {"method": "r²SCAN", "program": "our DFT code", "energy_above_hull_meV_per_atom": 0, "magnetic_order": "none"}, "notes_on_the_results": {"notes": ["The highest energy at which Ba 5p holds most of the states is −10.22 eV, and the next band begins 5.65 eV above that."]}, "run_times": {"this_property": ["Our DFT code, r²SCAN single point with density of states, 2 runs (19 atoms, 75 k-points, 700-point k-mesh for the density of states): 68 to 89 s each on 16 vCPUs (Intel Xeon).", "Of these, the runs added for the analysis of the shells (methods run: r²SCAN) used 24 vCPU-minutes.", "Of these, the runs added for the analysis of the band edges (methods run: r²SCAN) used 18 vCPU-minutes.", "A calculation may also rest on runs that weren't added for it."]}}